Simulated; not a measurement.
{"series": "Reactions with (CH3)3CNH2 in the gas: protolysis, by its H–(CH3)3CNH, at a precursor's F", "what_changes": "the precursor, which may be a fragment of one or the product of its earlier exchanges, and may never have been made", "about": "These values are gathered from the members' own records, and the series may have further members that aren't given here. A pair of members is compared in the methods that have both. The methods disagree on it if two put it in opposite orders, each by more than any stated margin, and it's otherwise too close to tell if one is within that margin. Signs are counted likewise. A percentage is null where the mean size is within the margin. Agreement between methods doesn't show that they're right.", "quantities": [{"quantity": "the reaction's enthalpy at 298 K, in kJ/mol", "methods_and_checks": ["Single points in def2-TZVPD in PySCF, on ωB97X-D3(BJ) structures (or in a few cases ωB97X-V's) that the learned potential OrbMol-v2 proposed, with harmonic thermal terms. Each is one reaction of free molecules in the gas, which was listed by rule, and the pair may react faster in another way. Against measurements on small molecules, ωB97M-V missed three of our five marks. Its reaction enthalpies are off by 7 kJ/mol on average (8%) in 27 cases with no transition metal, which passed, and by 20 (24%) in 14 with one, which missed. Its 16 rates of abstraction are off threefold on average, which passed. Its 12 other rates are off twentyfold, and their changes between like cases by 106%, which missed. The worst are its only two of transition metals: Ti(NMe2)4 with NH3 is ten million times too slow, for no known reason, and Fe(CO)4 with H2, which changes spin, 20,000 times too fast. Its 20 activation energies are off by 7 kJ/mol (42%), which missed. In that order CCSD(T), which lacks that Ti case, is off by 6%, 16%, elevenfold, eightfold and 21%. Four more cases have no calculated rate. Nearly all the rates are of silanes and germanes, and none is of Mo, W, Ru, Rh or Ir, nor of an exchange between centres, a silylation, an addition to an oxo or a transfer of O."], "members": [{"member": "AlF3 + (CH3)3CNH2 → Al((CH3)3CNH)F2 + HF", "note": "Its own record has doubts.", "ωB97M-V": 75.7, "PW6B95-D3(BJ)": 75.1, "PBE0-D3(BJ)": 72.4, "r²SCAN-D4": 78.6}, {"member": "GaF3 + (CH3)3CNH2 → Ga((CH3)3CNH)F2 + HF", "note": "Its own record has doubts.", "ωB97M-V": 18.2, "PW6B95-D3(BJ)": 18.4, "PBE0-D3(BJ)": 15.6, "r²SCAN-D4": 21.5}, {"member": "HfF4 + (CH3)3CNH2 → Hf((CH3)3CNH)F3 + HF", "ωB97M-V": 96.3, "PW6B95-D3(BJ)": 93.6, "PBE0-D3(BJ)": 92.9, "r²SCAN-D4": 101.7}, {"member": "InF3 + (CH3)3CNH2 → In((CH3)3CNH)F2 + HF", "note": "Its own record has doubts.", "ωB97M-V": 17.4, "PW6B95-D3(BJ)": 15.6, "PBE0-D3(BJ)": 13.4, "r²SCAN-D4": 19.7}, {"member": "IrF6 + (CH3)3CNH2 → Ir((CH3)3CNH)F5 + HF (IrF6 as a quartet)", "note": "Its own record has doubts.", "ωB97M-V": -139.6, "PW6B95-D3(BJ)": -133.8, "PBE0-D3(BJ)": -123.7, "r²SCAN-D4": -88.3}, {"member": "MoF5 + (CH3)3CNH2 → Mo((CH3)3CNH)F4 + HF", "note": "Its own record has doubts.", "ωB97M-V": -42.5, "PW6B95-D3(BJ)": -49.0, "PBE0-D3(BJ)": -49.7, "r²SCAN-D4": -37.4}, {"member": "MoF6 + (CH3)3CNH2 → Mo((CH3)3CNH)F5 + HF", "ωB97M-V": 5.7, "PW6B95-D3(BJ)": -4.9, "PBE0-D3(BJ)": -0.7, "r²SCAN-D4": 16.0}, {"member": "MoO2F2 + (CH3)3CNH2 → MoO2((CH3)3CNH)F + HF", "ωB97M-V": 21.5, "PW6B95-D3(BJ)": 15.6, "PBE0-D3(BJ)": 13.4, "r²SCAN-D4": 25.0}, {"member": "MoOF4 + (CH3)3CNH2 → MoO((CH3)3CNH)F3 + HF", "ωB97M-V": 11.8, "PW6B95-D3(BJ)": 1.6, "PBE0-D3(BJ)": 3.4, "r²SCAN-D4": 17.3}, {"member": "NbF5 + (CH3)3CNH2 → Nb((CH3)3CNH)F4 + HF", "note": "Its own record has doubts.", "ωB97M-V": 46.2, "PW6B95-D3(BJ)": 42.6, "PBE0-D3(BJ)": 43.0, "r²SCAN-D4": 55.6}, {"member": "ReF6 + (CH3)3CNH2 → Re((CH3)3CNH)F5 + HF", "note": "Its own record has doubts.", "ωB97M-V": -54.2, "PW6B95-D3(BJ)": -61.9, "PBE0-D3(BJ)": -60.2, "r²SCAN-D4": -46.3}, {"member": "RhF6 + (CH3)3CNH2 → Rh((CH3)3CNH)F5 + HF (RhF6 as a quartet)", "note": "Its own record has doubts.", "ωB97M-V": -243.3, "PW6B95-D3(BJ)": -226.9, "PBE0-D3(BJ)": -214.1, "r²SCAN-D4": -152.5}, {"member": "RuF5 + (CH3)3CNH2 → Ru((CH3)3CNH)F4 + HF (RuF5 as a quartet)", "note": "Its own record has doubts.", "ωB97M-V": -139.4, "PW6B95-D3(BJ)": -142.8, "PBE0-D3(BJ)": -132.9, "r²SCAN-D4": -103.8}, {"member": "RuOF4 + (CH3)3CNH2 → RuO((CH3)3CNH)F3 + HF", "note": "Its own record has doubts.", "ωB97M-V": -99.8, "PW6B95-D3(BJ)": -109.7, "PBE0-D3(BJ)": -109.7, "r²SCAN-D4": -98.2}, {"member": "SiF4 + (CH3)3CNH2 → SiF3NHC(CH3)3 + HF", "ωB97M-V": 59.3, "PW6B95-D3(BJ)": 59.6, "PBE0-D3(BJ)": 56.5, "r²SCAN-D4": 65.7}, {"member": "TaF5 + (CH3)3CNH2 → Ta((CH3)3CNH)F4 + HF", "note": "Its own record has doubts.", "ωB97M-V": 50.0, "PW6B95-D3(BJ)": 47.3, "PBE0-D3(BJ)": 47.1, "r²SCAN-D4": 59.5}, {"member": "TiF4 + (CH3)3CNH2 → Ti((CH3)3CNH)F3 + HF", "ωB97M-V": 75.4, "PW6B95-D3(BJ)": 70.6, "PBE0-D3(BJ)": 70.8, "r²SCAN-D4": 80.5}, {"member": "WF6 + (CH3)3CNH2 → W((CH3)3CNH)F5 + HF", "ωB97M-V": 33.2, "PW6B95-D3(BJ)": 25.1, "PBE0-D3(BJ)": 26.5, "r²SCAN-D4": 40.6}, {"member": "WOF4 + (CH3)3CNH2 → WO((CH3)3CNH)F3 + HF", "ωB97M-V": 26.4, "PW6B95-D3(BJ)": 17.8, "PBE0-D3(BJ)": 18.5, "r²SCAN-D4": 31.3}, {"member": "ZrF4 + (CH3)3CNH2 → Zr((CH3)3CNH)F3 + HF", "ωB97M-V": 97.7, "PW6B95-D3(BJ)": 93.8, "PBE0-D3(BJ)": 92.9, "r²SCAN-D4": 101.8}], "agreement": {"margin": 4.0, "all methods": {"on_each_member's_sign": {"agree": 18, "disagree": 1, "too_close_to_tell": 1}, "on_each_pair's_order": {"agree": 176, "disagree": 1, "too_close_to_tell": 13}}, "PW6B95-D3(BJ) against ωB97M-V": {"on_each_member's_sign": {"agree": 18, "disagree": 1, "too_close_to_tell": 1}, "on_each_pair's_order": {"agree": 180, "disagree": 0, "too_close_to_tell": 10}, "mean_difference": -3.42, "mean_absolute_difference_as_percent_of_the_mean_size": 8.4, "mean_absolute_difference_in_changes_between_members_as_percent_of_their_mean_size": 6.7}, "PBE0-D3(BJ) against ωB97M-V": {"on_each_member's_sign": {"agree": 18, "disagree": 0, "too_close_to_tell": 2}, "on_each_pair's_order": {"agree": 182, "disagree": 0, "too_close_to_tell": 8}, "mean_difference": -2.03, "mean_absolute_difference_as_percent_of_the_mean_size": 10.6, "mean_absolute_difference_in_changes_between_members_as_percent_of_their_mean_size": 8.5}, "r²SCAN-D4 against ωB97M-V": {"on_each_member's_sign": {"agree": 20, "disagree": 0}, "on_each_pair's_order": {"agree": 180, "disagree": 1, "too_close_to_tell": 9}, "mean_difference": 13.6, "mean_absolute_difference_as_percent_of_the_mean_size": 20.1, "mean_absolute_difference_in_changes_between_members_as_percent_of_their_mean_size": 17.6}}}, {"quantity": "the enthalpy of the fastest path's highest saddle over the free reactants at 298 K, in kJ/mol", "methods_and_checks": ["Single points in def2-TZVPD in PySCF, on ωB97X-D3(BJ) structures (or in a few cases ωB97X-V's) that the learned potential OrbMol-v2 proposed, with harmonic thermal terms. Each is one reaction of free molecules in the gas, which was listed by rule, and the pair may react faster in another way. Against measurements on small molecules, ωB97M-V missed three of our five marks. Its reaction enthalpies are off by 7 kJ/mol on average (8%) in 27 cases with no transition metal, which passed, and by 20 (24%) in 14 with one, which missed. Its 16 rates of abstraction are off threefold on average, which passed. Its 12 other rates are off twentyfold, and their changes between like cases by 106%, which missed. The worst are its only two of transition metals: Ti(NMe2)4 with NH3 is ten million times too slow, for no known reason, and Fe(CO)4 with H2, which changes spin, 20,000 times too fast. Its 20 activation energies are off by 7 kJ/mol (42%), which missed. In that order CCSD(T), which lacks that Ti case, is off by 6%, 16%, elevenfold, eightfold and 21%. Four more cases have no calculated rate. Nearly all the rates are of silanes and germanes, and none is of Mo, W, Ru, Rh or Ir, nor of an exchange between centres, a silylation, an addition to an oxo or a transfer of O."], "members": [{"member": "IrF6 + (CH3)3CNH2 → Ir((CH3)3CNH)F5 + HF (IrF6 as a quartet)", "note": "Its own record has doubts.", "ωB97M-V": 30.2, "PW6B95-D3(BJ)": 42.5, "PBE0-D3(BJ)": 54.9, "r²SCAN-D4": 81.8}, {"member": "MoF5 + (CH3)3CNH2 → Mo((CH3)3CNH)F4 + HF", "note": "Its own record has doubts.", "ωB97M-V": -16.0, "PW6B95-D3(BJ)": -16.7, "PBE0-D3(BJ)": -21.0, "r²SCAN-D4": -21.9}, {"member": "MoF6 + (CH3)3CNH2 → Mo((CH3)3CNH)F5 + HF", "ωB97M-V": 59.6, "PW6B95-D3(BJ)": 56.5, "PBE0-D3(BJ)": 57.6, "r²SCAN-D4": 56.1}, {"member": "MoO2F2 + (CH3)3CNH2 → MoO2((CH3)3CNH)F + HF", "ωB97M-V": 19.3, "PW6B95-D3(BJ)": 18.9, "PBE0-D3(BJ)": 11.3, "r²SCAN-D4": 12.7}, {"member": "MoOF4 + (CH3)3CNH2 → MoO((CH3)3CNH)F3 + HF", "ωB97M-V": 20.3, "PW6B95-D3(BJ)": 21.7, "PBE0-D3(BJ)": 17.1, "r²SCAN-D4": 18.9}, {"member": "NbF5 + (CH3)3CNH2 → Nb((CH3)3CNH)F4 + HF", "note": "Its own record has doubts.", "ωB97M-V": 33.2, "PW6B95-D3(BJ)": 31.5, "PBE0-D3(BJ)": 34.8, "r²SCAN-D4": 36.8}, {"member": "ReF6 + (CH3)3CNH2 → Re((CH3)3CNH)F5 + HF", "note": "Its own record has doubts.", "ωB97M-V": 46.0, "PW6B95-D3(BJ)": 42.8, "PBE0-D3(BJ)": 40.8, "r²SCAN-D4": 35.8}, {"member": "RhF6 + (CH3)3CNH2 → Rh((CH3)3CNH)F5 + HF (RhF6 as a quartet)", "note": "Its own record has doubts.", "ωB97M-V": -104.9, "PW6B95-D3(BJ)": -87.0, "PBE0-D3(BJ)": -72.4, "r²SCAN-D4": -18.8}, {"member": "RuF5 + (CH3)3CNH2 → Ru((CH3)3CNH)F4 + HF (RuF5 as a quartet)", "note": "Its own record has doubts.", "ωB97M-V": -98.8, "PW6B95-D3(BJ)": -98.6, "PBE0-D3(BJ)": -99.1, "r²SCAN-D4": -102.8}, {"member": "RuOF4 + (CH3)3CNH2 → RuO((CH3)3CNH)F3 + HF", "note": "Its own record has doubts.", "ωB97M-V": -52.4, "PW6B95-D3(BJ)": -51.6, "PBE0-D3(BJ)": -55.7, "r²SCAN-D4": -63.8}, {"member": "SiF4 + (CH3)3CNH2 → SiF3NHC(CH3)3 + HF", "ωB97M-V": 85.8, "PW6B95-D3(BJ)": 88.8, "PBE0-D3(BJ)": 79.5, "r²SCAN-D4": 79.1}, {"member": "TaF5 + (CH3)3CNH2 → Ta((CH3)3CNH)F4 + HF", "note": "Its own record has doubts.", "ωB97M-V": 36.8, "PW6B95-D3(BJ)": 35.9, "PBE0-D3(BJ)": 39.9, "r²SCAN-D4": 42.1}, {"member": "TiF4 + (CH3)3CNH2 → Ti((CH3)3CNH)F3 + HF", "ωB97M-V": 61.5, "PW6B95-D3(BJ)": 60.1, "PBE0-D3(BJ)": 55.6, "r²SCAN-D4": 54.7}, {"member": "WF6 + (CH3)3CNH2 → W((CH3)3CNH)F5 + HF", "ωB97M-V": 89.9, "PW6B95-D3(BJ)": 86.0, "PBE0-D3(BJ)": 86.0, "r²SCAN-D4": 83.3}, {"member": "WOF4 + (CH3)3CNH2 → WO((CH3)3CNH)F3 + HF", "ωB97M-V": 21.4, "PW6B95-D3(BJ)": 18.6, "PBE0-D3(BJ)": 20.2, "r²SCAN-D4": 24.7}], "agreement": {"margin": 4.0, "all methods": {"on_each_member's_sign": {"agree": 15, "disagree": 0}, "on_each_pair's_order": {"agree": 87, "disagree": 7, "too_close_to_tell": 11}}, "PW6B95-D3(BJ) against ωB97M-V": {"on_each_member's_sign": {"agree": 15, "disagree": 0}, "on_each_pair's_order": {"agree": 95, "disagree": 2, "too_close_to_tell": 8}, "mean_difference": 1.17, "mean_absolute_difference_as_percent_of_the_mean_size": 6.9, "mean_absolute_difference_in_changes_between_members_as_percent_of_their_mean_size": 8.8}, "PBE0-D3(BJ) against ωB97M-V": {"on_each_member's_sign": {"agree": 15, "disagree": 0}, "on_each_pair's_order": {"agree": 93, "disagree": 3, "too_close_to_tell": 9}, "mean_difference": 1.17, "mean_absolute_difference_as_percent_of_the_mean_size": 13.7, "mean_absolute_difference_in_changes_between_members_as_percent_of_their_mean_size": 16.2}, "r²SCAN-D4 against ωB97M-V": {"on_each_member's_sign": {"agree": 15, "disagree": 0}, "on_each_pair's_order": {"agree": 88, "disagree": 7, "too_close_to_tell": 10}, "mean_difference": 5.79, "mean_absolute_difference_as_percent_of_the_mean_size": 27.4, "mean_absolute_difference_in_changes_between_members_as_percent_of_their_mean_size": 34.5}}}]}